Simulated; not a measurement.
{"formula": "Nb3O5", "space_group": "Cc", "property": "magnetic ground state among collinear orders", "method": {"name": "r²SCAN", "program": "dft", "known_error": "On insulators without a U in our tests, it told rightly whether a magnet has a net moment or is an antiferromagnet in 124 of 135, missed measured ordered moments by 0.4 μB on average, and gave an order to 9 of 22 that really have none. Its competing phases and elements may have used one too. Put on one zero, their energies agreed within 0.13 meV per atom in nine of ten, but about one magnetic run in fifty ended in another state."}, "notes": ["The moments are spins alone, and a site's is that within a sphere whose radius is about 0.4 of its atom's shortest bond.", "A label such as Nb1 counts that element's sites, in the structure's order."], "caution": "Some of these results are doubtful; see the notes after them.", "structure": {"cell": {"a": 10.638, "b": 5.107, "c": 7.794, "beta": 116.32}, "sites": [["Nb", "4a", 0, 0.0205, 0], ["Nb", "4a", 0.1033, 0.4645, 0.1779], ["Nb", "4a", 0.2176, 0.0091, 0.3718], ["O", "4a", 0.0056, 0.1523, 0.2572], ["O", "4a", 0.1104, 0.3185, 0.9321], ["O", "4a", 0.1991, 0.1718, 0.6224], ["O", "4a", 0.3054, 0.3452, 0.3462], ["O", "4a", 0.4191, 0.1577, 0.0308]], "relaxed_in": "r²SCAN", "starting_structure": "a guess, made by putting other elements into another crystal's structure, and relaxing or resizing it with learned potentials"}, "values": {"magnetic_order": "antiferromagnetic", "kind_of_order_is_decided_in_this_method": true, "net_moment_μB_per_formula_unit": 0.0, "site_moments_μB": {"Nb1": [0.08, -0.08], "Nb2": [0.03, -0.03], "Nb3": [0.24, -0.24], "O1": [0.03, -0.03]}, "list_of_orders": [{"order": "the ground state's order (spins opposed in none of the Nb3–Nb3 pairs at 3.90 Å, none at 5.12 Å and all at 5.57 Å)", "energy_meV_per_magnetic_atom": -13.8}, {"order": "spins opposed in half of the Nb3–Nb3 pairs at 3.90 Å, all at 5.12 Å and all at 5.57 Å", "energy_meV_per_magnetic_atom": -8.0}, {"order": "spins opposed in all of the Nb3–Nb3 pairs at 3.90 Å, none at 5.12 Å and all at 5.57 Å", "energy_meV_per_magnetic_atom": -6.0}, {"order": "spins opposed in half of the Nb3–Nb3 pairs at 3.90 Å, none at 5.12 Å and half at 5.57 Å", "energy_meV_per_magnetic_atom": -5.4}, {"order": "parallel spins", "energy_meV_per_magnetic_atom": 0}]}, "ground_state": {"method": "r²SCAN", "program": "dft", "energy_above_hull_meV_per_atom": 116}, "notes_on_the_results": {"notes": ["By their coarse meshes of k-points, the list's energies can be several meV off.", "Another structure of this formula, one built by analogy in space group P2_1/c, lies 30 meV per atom below the crystal.", "Spins are parallel out to 5.11 Å, and opposed in all of the Nb3–Nb3 pairs at 5.58 Å and in all at 5.67 Å. The spins form alternating (100) layers, 4.8 Å apart.", "This is the lowest state found from 11 collinear starts. The list's distances and energies, per magnetic atom, are from rougher runs with fewer k-points, on the structure relaxed from parallel spins. With the two compared states relaxed and with the full k-points, this state lies 16.7 meV per magnetic atom below parallel spins. The list leaves out further states, from −2.8 up. The atoms that count as magnetic here are 1/3 of the Nb.", "In r²SCAN, a gap as narrow as this crystal's is often half the real one, or less."]}}